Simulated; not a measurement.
{"formula": "BaAt2·2H2O", "space_group": "C2/c", "property": "band gap", "method": {"name": "HSE06, without phonons or spin–orbit coupling, but for the values that name the coupling", "program": "dft", "known_error": "We have no test against measurement on compounds of Po or At, and in our tests on 56 of Tl, Pb or Bi, HSE06 without spin–orbit coupling missed the measured gap by 0.5 eV on average, and was usually too wide."}, "notes": ["The change that spin–orbit coupling makes to the gap is from HSE06 made self-consistent with it.", "In our tests on 16 gaps under 4 eV, HSE06 with the coupling was 0.2 eV narrower than measured on average, and it can be 1 eV narrower in an ionic crystal.", "Coordinates of k are in the reciprocal axes of the conventional cell.", "The remaining notes are on the crystal's structure and ground state.", "Nearly all the compounds of At from which the hull is built are copies of like elements' compounds, so a missing competing phase is likelier than usual.", "Spin–orbit coupling, left out unless a result names it, is strong in At. In our r²SCAN tests it raised four astatides' formation energies by 0.2 eV per At atom, lowered KAtF₄'s by as much, and narrowed the astatides' gaps by up to 0.9 eV."], "structure": {"cell": {"a": 11.407, "b": 7.793, "c": 8.778, "beta": 112.58}, "sites": [["Ba", "4e", 0, 0.0939, 0.25], ["O", "8f", 0.0058, 0.2111, 0.9435], ["H", "8f", 0.0792, 0.2828, 0.9559], ["H", "8f", 0.0668, 0.2839, 0.618], ["At", "8f", 0.2084, 0.4816, 0.3484]], "relaxed_in": "r²SCAN", "starting_structure": "a guess, made by putting other elements into another crystal's structure, with its cell estimated from like compounds, by learned potentials and a fit to DFT's volumes"}, "values": {"band_gap_eV": 3.53, "gap_type": "indirect", "valence_top_at": "zone-boundary point k = (1, 0, 0)", "conduction_bottom_at": "Γ", "least_direct_gap_eV": 3.58, "least_direct_gap_at": "Γ", "band_gap_with_spin_orbit_eV": 2.74, "gap_type_with_spin_orbit": "indirect, but nearly direct", "least_direct_gap_with_spin_orbit_eV": 2.77}, "ground_state": {"method": "r²SCAN", "program": "dft", "energy_above_hull_meV_per_atom": 0, "band_gap_eV": 3.27, "band_gap_with_spin_orbit_eV": 2.56, "magnetic_order": "none"}, "run_times": {"this_property": ["HSE06 single point with band energies, 2 runs (18 atoms, bands at 2 k-points): 29 s (18 k-points) and 68 s (15 k-points) on 16 vCPUs (Intel Xeon).", "HSE06+SOC single point with band energies (18 atoms, 15 k-points, bands at 2 k-points): 4.4 min on 32 vCPUs (Intel Xeon).", "Together these used 2.8 vCPU-hours."]}}